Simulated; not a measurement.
{"material": "Pnma TiSi(001) on P6₃/m Sr₃GaN₃(0001)", "family": "metals on semiconductors and insulators", "design": {"substrate": "Sr3GaN3", "film": "TiSi", "fit": 1}, "method": "One abrupt interface between two stoichiometric slabs in vacuum, at 0 K, with the film strained to the substrate. Indices are on the axes of each space group's standard setting. Each crystal was relaxed beforehand in r²SCAN+rVV10 in VASP. The learned potential PET-MAD ranked its faces and endings, and with D3 chose the arrangement, and but for magnetic metals and some other magnets set the film's thinning and inner displacements and each slab's far face, which DFT holds as they are. r²SCAN+rVV10 in our DFT code (PAW, 480 eV, dipole correction) relaxed up to 6 Å on each side of the interface, and the same atoms of each slab alone, for up to three pairs of endings. The values are those of the pair with the highest work of separation less the cost of its two cuts, which is the potential's less what the bare slabs gain in DFT. Band edges are those of the unstrained bulk crystals in HSE06, plus any spin–orbit shift from r²SCAN in VASP, lined up by the atoms' potentials in each slab's middle, and followed to the interface along any field there.", "check_against_measurements": {"summary": "The barriers were compared with published measurements on 249 pairs, whatever face was measured and with a pair's two barriers related by its measured gap, and were 0.45 eV off for electrons and 0.53 for holes (root mean square), with the largest misses on wide gaps. Their differences between two substrates under one metal beat predicting none, though for electrons only narrowly without the gaps of over 5 eV, but those between two metals on one substrate didn't: they were 0.44 eV off against 0.38, though 70% of those measured at 0.2 eV or more had the right sign. The works were compared with those of 62 pairs, mostly from liquid drops on ceramics or glass and then raised by 28% (the median by which the solid metals' calculated surface energies exceed their liquids' measured surface tensions), and were 0.76 J/m² too high on average, most of all on nitrides, SiC and diamond, and their differences were worse than predicting none (1.04 against 0.54 J/m²). The dipole is unchecked. Where two metals' barriers were calculated to differ by 0.65 eV or more, the measured difference was typically a third of that, so a ranking of metals is the calculation's, and may not hold in real contacts. The 25 electron barriers that were calculated at 0.6 eV or less, with 1.5 eV or more for holes, were 0.5 eV too low on average. About a fifth of the library was added after this comparison: most of its magnets, ordered alloys and semimetals, every crystal of over 24 atoms, and those with Pr, Nd or a noble gas. Eleven electron barriers with those metals, seven of them Cr's, were then 0.77 eV off, or 0.43 without Cr on BN, which was 2.2 eV too low. Three more were stopped unfinished.", "properties": {"electron barrier": {"bar": "missed, with an error in a change of substrate of 0.63 eV, against a bar of 0.40 and 1.31 for predicting no change", "least_change_taken_as_resolved": "0.65 eV"}, "hole barrier": {"bar": "missed, with an error in a change of substrate of 0.80 eV, against a bar of 0.40 and 1.71 for predicting no change", "least_change_taken_as_resolved": "0.8 eV"}}, "failed": {"a barrier's change between two metals on one substrate": "an error of 0.44 eV, against a bar of 0.40 and 0.38 for predicting no change", "work of separation": "an error in a change of 1.04 J/m², against a bar of 0.45 and 0.54 for predicting no change"}}, "known_limit": "Against measurements of liquid metals on crystals with a gap, this method's works of separation did worse than predicting no change. They are those of ideal, clean faces, and can be many times the measured ones, above all on diamond, SiC and nitrides.", "warnings": ["Nothing tests how far the two crystals would react in time, or whether this interface could be grown. Other faces, endings or oxygen contents can give very different values."], "caution": "Some of these results are doubtful; see the notes after them.", "substrate": {"formula": "Sr3GaN3", "space_group": "P6_3/m", "lattice_lengths_A": [7.549, 7.549, 5.401], "face": "(0001)", "cells_in_the_ending": 1, "outer_planes_before_relaxing": "Sr₃GaN₃, Sr₃GaN₃ at 2.7 Å", "on_the_relaxed_bare_face": "each element's outermost atom lies at a depth of 0.0 Å for Ga, 0.1 Å for Sr and 0.2 Å for N", "hse06_gap_eV": 1.42, "r2scan_rvv10_gap_without_spin_orbit_coupling_eV": 0.83, "spin_orbit_coupling_included": true, "bare_ionisation_energy_eV": 4.11, "bare_electron_affinity_eV": 2.69}, "film": {"formula": "TiSi", "space_group": "Pnma", "lattice_lengths_A": [6.5, 3.627, 4.988], "face": "(001)", "cells_in_the_ending": 1, "outer_planes_before_relaxing": "TiSi, TiSi at 1.2 Å, TiSi at 2.5 Å", "on_the_relaxed_bare_face": "each element's outermost atom lies at a depth of 0.0 Å for Si and 0.1 Å for Ti", "note": "The lattice lengths are the unstrained crystal's, and the bare levels the strained film's.", "bare_work_function_eV": 4.0}, "fit": "2 cells of TiSi(001) on 1 of Sr₃GaN₃(0001), with [1-10] along [11-20], in 49.3 Å² and 103 atoms; the film is strained by +4.1% and +0.6% in the plane and −1.0% along its normal", "values": {"electron_barrier_eV": -0.51, "hole_barrier_eV": 1.93, "work_of_separation_J_per_m2": 1.88, "shortest_distance_across_A": 1.91, "interface_dipole_eV": 1.82}, "standard_errors": {"electron_barrier_eV": 0.51, "hole_barrier_eV": 0.51, "interface_dipole_eV": 0.51}, "definitions": {"electron_barrier_eV": "The substrate's conduction edge less the Fermi level.", "hole_barrier_eV": "The Fermi level less the substrate's valence edge.", "work_of_separation_J_per_m2": "The energy to part the interface into two relaxed slabs, with the film still strained.", "shortest_distance_across_A": "The shortest distance between an atom of the substrate and one of the film.", "interface_dipole_eV": "How far joining raises the film's levels against the substrate's, from where a common vacuum level puts them.", "standard_errors": "Rough allowances for tied endings, a field in a slab, charge in r²SCAN's bands or a semimetal's gap on the k-mesh. They aren't statistical, and leave out the method's own error."}, "search": ["the learned potential PET-MAD, with D3's dispersion, relaxed 32 placings, and has a work of separation of 2.16 J/m² for this one", "Sr₃GaN₃ ends, before relaxing and in one cell of its face, in Sr₃GaN₃, Sr₃GaN₃ at 2.7 Å", "TiSi ends, before relaxing and in one cell of its face, in TiSi, TiSi at 1.2 Å, TiSi at 2.5 Å"], "other_endings": [], "bonding": "shortest distance across 1.91 Å (Ti–N, the film's atom first); contacts within 1.17 times their covalent radii and 0.7 Å of both atoms' shortest: Ti–N 4.1 per nm² at 1.91–1.96 Å, Si–Sr 10.1 per nm² at 3.05–3.51 Å, Ti–Sr 2.0 per nm² at 3.60 Å", "structure": {"cell_A": [[7.549, 0.0, 0.0], [-3.774, 6.537, 0.0], [0.0, 0.0, 48.0]], "symbols": "Sr Sr Sr Ga N N N Sr Sr Sr Ga N N N Sr Sr Sr Ga N N N Sr Sr Sr Ga N N N Sr Sr Sr Ga N N N Sr Sr Sr Ga N N N Sr Sr Sr Ga N N N Sr Sr Sr Ga N N N Sr Sr Sr Ga N N N Ti Si Si Ti Ti Si Si Ti Ti Si Si Ti Ti Si Si Ti Ti Si Si Ti Ti Si Si Ti Ti Si Si Ti Ti Si Si Ti Ti Si Si Ti Ti Si Si Ti", "substrate_atoms": 63, "positions_from_the_learned_potential_A": [[-2.22, 4.7, 6.67], [1.41, 6.11, 6.67], [0.81, 2.26, 6.67], [3.77, 2.18, 6.52], [2.89, 3.89, 6.69], [5.69, 2.08, 6.69], [2.72, 0.56, 6.69], [5.91, 1.87, 9.32], [2.44, 0.48, 9.32], [2.97, 4.19, 9.32], [-0.0, 4.36, 9.29], [0.78, 2.62, 9.3], [-1.9, 4.55, 9.3], [1.12, 5.91, 9.3], [-2.15, 4.68, 12.01], [1.35, 6.06, 12.01], [0.8, 2.34, 12.01], [3.77, 2.18, 12.01], [2.97, 3.91, 12.01], [5.68, 2.01, 12.01], [2.68, 0.62, 12.01], [5.92, 1.86, 14.72], [2.42, 0.48, 14.72], [2.98, 4.2, 14.72], [-0.0, 4.36, 14.72], [0.8, 2.62, 14.72], [-1.9, 4.53, 14.72], [1.1, 5.92, 14.72], [-2.15, 4.68, 17.42], [1.35, 6.06, 17.42], [0.8, 2.34, 17.42], [3.77, 2.18, 17.42], [2.97, 3.91, 17.42], [5.68, 2.01, 17.42], [2.68, 0.62, 17.42], [5.92, 1.86, 20.12], [2.42, 0.48, 20.12], [2.98, 4.2, 20.12], [-0.0, 4.36, 20.12], [0.8, 2.62, 20.12], [-1.9, 4.53, 20.12], [1.1, 5.92, 20.12], [-2.15, 4.68, 22.82], [1.35, 6.06, 22.82], [0.8, 2.34, 22.82], [3.77, 2.18, 22.82], [2.97, 3.91, 22.82], [5.68, 2.01, 22.82], [2.68, 0.62, 22.82], [5.89, 1.83, 25.54], [2.41, 0.54, 25.39], [2.98, 4.16, 25.47], [-0.02, 4.36, 25.52], [0.75, 2.63, 25.57], [-1.92, 4.53, 25.57], [1.14, 5.87, 25.57], [-2.15, 5.27, 28.01], [1.22, 5.96, 28.22], [0.81, 2.42, 28.2], [3.82, 2.26, 28.63], [3.19, 4.13, 28.63], [5.71, 1.76, 28.61], [2.79, 0.94, 27.82], [-0.8, 6.41, 41.39], [3.47, 2.34, 41.48], [0.58, 0.67, 40.57], [3.7, 4.65, 40.38], [2.63, 1.85, 39.06], [-1.77, 5.85, 39.04], [2.97, 4.23, 37.98], [7.37, 0.23, 37.95], [-0.98, 6.31, 36.64], [3.43, 2.31, 36.58], [0.6, 0.67, 35.53], [3.74, 4.66, 35.46], [2.66, 1.85, 34.16], [-1.75, 5.86, 34.13], [2.94, 4.2, 33.05], [7.35, 0.2, 33.09], [-1.03, 6.31, 31.76], [3.43, 2.27, 31.57], [0.6, 0.57, 30.7], [3.65, 4.55, 30.47], [1.08, 3.14, 41.39], [1.59, 5.61, 41.48], [-1.3, 3.94, 40.57], [5.59, 1.38, 40.38], [0.75, 5.12, 39.06], [0.12, 2.58, 39.04], [4.86, 0.96, 37.98], [5.48, 3.49, 37.95], [0.91, 3.04, 36.64], [1.54, 5.58, 36.58], [-1.29, 3.94, 35.53], [5.63, 1.4, 35.46], [0.77, 5.14, 34.16], [0.14, 2.59, 34.13], [4.87, 0.97, 33.05], [5.47, 3.51, 33.03], [0.89, 2.97, 31.78], [1.52, 5.6, 31.57], [-1.17, 4.09, 30.67], [5.83, 1.62, 30.48]], "relaxed_positions_A": [[-2.22, 4.7, 6.67], [1.41, 6.11, 6.67], [0.81, 2.26, 6.67], [3.77, 2.18, 6.52], [2.89, 3.89, 6.69], [5.69, 2.08, 6.69], [2.72, 0.56, 6.69], [5.91, 1.87, 9.32], [2.44, 0.48, 9.32], [2.97, 4.19, 9.32], [-0.0, 4.36, 9.29], [0.78, 2.62, 9.3], [-1.9, 4.55, 9.3], [1.12, 5.91, 9.3], [-2.15, 4.68, 12.01], [1.35, 6.06, 12.01], [0.8, 2.34, 12.01], [3.77, 2.18, 12.01], [2.97, 3.91, 12.01], [5.68, 2.01, 12.01], [2.68, 0.62, 12.01], [5.92, 1.86, 14.72], [2.42, 0.48, 14.72], [2.98, 4.2, 14.72], [0.0, 4.36, 14.72], [0.8, 2.62, 14.72], [-1.9, 4.53, 14.72], [1.1, 5.92, 14.72], [-2.15, 4.68, 17.42], [1.35, 6.06, 17.42], [0.8, 2.34, 17.42], [3.77, 2.18, 17.42], [2.97, 3.91, 17.42], [5.68, 2.01, 17.42], [2.68, 0.62, 17.42], [5.92, 1.86, 20.12], [2.42, 0.48, 20.12], [2.98, 4.2, 20.12], [0.0, 4.36, 20.12], [0.8, 2.62, 20.12], [-1.9, 4.53, 20.12], [1.1, 5.92, 20.12], [-2.15, 4.68, 22.82], [1.35, 6.06, 22.82], [0.8, 2.34, 22.82], [3.77, 2.18, 22.82], [2.97, 3.91, 22.82], [5.68, 2.01, 22.82], [2.68, 0.62, 22.82], [5.87, 1.83, 25.58], [2.42, 0.54, 25.39], [2.97, 4.15, 25.5], [-0.03, 4.35, 25.52], [0.75, 2.62, 25.55], [-1.93, 4.53, 25.54], [1.13, 5.87, 25.53], [-2.17, 5.26, 28.01], [1.21, 5.94, 28.24], [0.81, 2.41, 28.22], [3.83, 2.27, 28.58], [3.17, 4.12, 28.61], [5.7, 1.73, 28.53], [2.78, 0.92, 27.83], [-0.79, 6.42, 41.4], [3.48, 2.34, 41.49], [0.59, 0.68, 40.58], [3.71, 4.66, 40.4], [2.64, 1.85, 39.08], [-1.76, 5.85, 39.06], [2.98, 4.23, 38.0], [7.38, 0.23, 37.96], [-0.97, 6.31, 36.66], [3.44, 2.31, 36.59], [0.61, 0.68, 35.55], [3.74, 4.67, 35.47], [2.67, 1.85, 34.16], [-1.75, 5.85, 34.13], [2.97, 4.21, 33.05], [7.37, 0.2, 33.09], [-1.04, 6.31, 31.75], [3.45, 2.28, 31.55], [0.58, 0.59, 30.69], [3.68, 4.57, 30.44], [1.09, 3.15, 41.4], [1.6, 5.61, 41.49], [-1.29, 3.95, 40.58], [5.6, 1.39, 40.4], [0.76, 5.12, 39.08], [0.13, 2.59, 39.06], [4.87, 0.96, 38.0], [5.49, 3.5, 37.96], [0.92, 3.05, 36.66], [1.55, 5.58, 36.59], [-1.28, 3.95, 35.55], [5.63, 1.4, 35.47], [0.78, 5.15, 34.14], [0.14, 2.59, 34.14], [4.88, 0.97, 33.04], [5.5, 3.51, 33.03], [0.91, 2.96, 31.78], [1.56, 5.62, 31.53], [-1.13, 4.07, 30.62], [5.82, 1.64, 30.44]], "largest_force_eV_per_A": 0.014}, "notes_on_the_results": {"warnings": ["The Fermi level has reached r²SCAN's own conduction band, whose carriers hold it back, so the barriers are less sure. The edges are read just behind the relaxed atoms.", "A negative barrier's size isn't reliable, since the edges were corrected after the charge had settled, and the k-mesh misses the band's extremum. It means that there is little or no barrier, and that the other is about the gap."]}, "run_times": ["structure search with the learned potential PET-MAD and D3 (103 atoms): 192 s on 16 vCPUs (Intel Xeon).", "r²SCAN+rVV10 potentials and edges of a bulk crystal in our DFT code (14 atoms): 10 s on 16 vCPUs (AMD EPYC).", "HSE06 band edges of a bulk crystal in our DFT code (14 atoms): 19 s on 16 vCPUs (AMD EPYC).", "r²SCAN+rVV10 relaxation of a slab in our DFT code, 3 runs (40 to 103 atoms): 84 to 362 s each on 16 vCPUs (Intel Xeon).", "r²SCAN+rVV10 single point of a slab in our DFT code, 3 runs (40 to 103 atoms): 39 to 246 s each on 16 vCPUs (Intel Xeon)."]}